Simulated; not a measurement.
{"reaction": "RhCl(PF3) + N2O → RhOCl(PF3) + N2", "what": "Oxidation in the gas: N2O gives its O to the metal.", "about": "One reaction of two uncharged molecules in the gas. The first is a precursor for atomic layer or chemical vapour deposition, a fragment of one or the product of its earlier exchanges, and the other a co-reactant, etchant, by-product or radical that it may meet. Such reactions run where doses overlap, and are only analogues of those on a surface. The reaction was listed by rule, so the same pair may react faster in another way, and its molecules may never have been made. Each is taken as a monomer, though some, such as BH3 and many of Al's, dimerise. Formulas show which atoms are joined, and no multiple bonds.", "method": {"program": "PySCF 2.15.1, in Gaussian basis sets with density fitting. Elements beyond Kr have scalar-relativistic core potentials, and lighter ones no relativity.", "search": "The learned potential OrbMol-v2 searched each molecule's shapes, conformers and spins. It sought the path from random guesses with the bonds half made, and by drawing the free molecules together, and followed each saddle down on both sides. Isomers of one complex are taken to interconvert freely.", "structures": "The lowest few forms of each molecule and the lowest path's saddles were relaxed in ωB97X-D3(BJ), in def2-TZVP with def2-SVP on C and H. So were that path's intermediates, and the reactants' complex and the deepest one where the potential binds them by over 34 kJ/mol, in one whole spin. That functional also gave the harmonic vibrations (by finite differences), the dipoles, the Mayer bond orders and the Hirshfeld charges, whose free atoms are spherical, spin-restricted Hartree–Fock ones.", "energies": "Single points on those structures in def2-TZVPD, with no counterpoise correction. ωB97M-V is the main method, and each molecule has the spin that is lowest in it. Open shells are unrestricted, and so is a singlet saddle, pair's complex or molecule with a partly filled d shell, where ωB97X-D3(BJ) finds that lower. Those states were tested for stability only in that functional, from which the others start. The d⁰ molecules of Cr, Ru and Os were tested too, unless a doubt says otherwise, but are taken as open shells only where all four functionals prefer that by 8 kJ/mol or more, since exact exchange favours it. Other singlet molecules are restricted and untested. r²SCAN has no exact exchange, and usually puts barriers too low. Spin–orbit coupling is left out, but for the levels of free O, OH and halogen atoms, which are from separate first-order PBE0 runs in our DFT code.", "CCSD(T)": "On restricted Hartree–Fock orbitals with a frozen core, in def2-TZVPP, plus MP2's change on going to def2-QZVPP. It isn't extrapolated to a complete basis. Transition metals' outer s and p shells, and the d shells of Ga to Br and In to I, are correlated in these valence bases with no counterpoise correction, which overbinds their saddles and complexes (by up to 26 kJ/mol, or 39%, in a few tests in MP2).", "thermal_terms": "Ideal gases at 1 bar, of rigid rotors with unscaled harmonic vibrations, each in one conformer. The entropy of modes under about 100 cm⁻¹ is damped by Grimme's formula. All the methods share these terms.", "rates": "Transition-state theory from the free reactants over each saddle, with Eckart's tunnelling. That is in series with their meeting, as hard spheres 5 Å across, and with the products' parting, by detailed balance with such a meeting (or for a single product, with its falling apart at kT/h). They're forward rates, in the limit of high pressure, with any complex in a steady state. An error of 10 kJ/mol changes one eightfold at 300 °C. The shared entropies' error can be tenfold too, and isn't in the spread."}, "known_errors": ["Against measurements on small molecules, ωB97M-V missed three of our five marks. Its reaction enthalpies are off by 7 kJ/mol on average (8%) in 27 cases with no transition metal, which passed, and by 20 (24%) in 14 with one, which missed. Its 16 rates of abstraction are off threefold on average, which passed. Its 12 other rates are off twentyfold, and their changes between like cases by 106%, which missed. The worst are its only two of transition metals: Ti(NMe2)4 with NH3 is ten million times too slow, for no known reason, and Fe(CO)4 with H2, which changes spin, 20,000 times too fast. Its 20 activation energies are off by 7 kJ/mol (42%), which missed. In that order CCSD(T), which lacks that Ti case, is off by 6%, 16%, elevenfold, eightfold and 21%. Four more cases have no calculated rate. Nearly all the rates are of silanes and germanes, and none is of Mo, W, Ru, Rh or Ir, nor of an exchange between centres, a silylation, an addition to an oxo or a transfer of O.", "In 47 random cases with a rate, most of them small, a separate search from other random starts gave one over ten times higher in 1 (2%), by 300,000 times, and over ten times lower in 2.", "DFT refines only the potential's lowest saddle for a stage, unless that fails. "], "molecules": {"RhCl(PF3)": {"spin": "triplet", "other_spins_over_it_kJ_mol": {"singlet, as one determinant that mixes spins (⟨S²⟩ is 0.83 in ωB97M-V), so the pure spin's gap can be twice this": {"ωB97M-V": 23.7, "PW6B95-D3(BJ)": 21.1, "PBE0-D3(BJ)": 24.2, "r²SCAN-D4": 28.0}}, "charges_e": ["Rh +0.35"], "dipole_D": 4.16, "symmetry_number": 3}, "N2O": {"spin": "singlet", "reacting_bonds": ["N–O 1.18 Å, order 1.74"], "charges_e": ["N +0.22"], "dipole_D": 0.16, "symmetry_number": 1}, "RhOCl(PF3)": {"spin": "triplet", "other_spins_over_it_kJ_mol": {"singlet, as one determinant that mixes spins (⟨S²⟩ is 0.85 in ωB97M-V), so the pure spin's gap can be twice this": {"ωB97M-V": 28.4, "PW6B95-D3(BJ)": 25.8, "PBE0-D3(BJ)": 25.6, "r²SCAN-D4": 24.8}}, "reacting_bonds": ["Rh–O 1.73 Å, order 1.58"], "charges_e": ["Rh +0.38"], "dipole_D": 1.71, "symmetry_number": 1}, "N2": {"spin": "singlet", "dipole_D": 0.0, "symmetry_number": 2}}, "reaction_enthalpy_at_298_K_kJ_mol": {"ωB97M-V": -147.4, "PW6B95-D3(BJ)": -141.9, "PBE0-D3(BJ)": -127.0, "r²SCAN-D4": -170.1, "CCSD(T)": -184.5, "range": "57.5 kJ/mol, 37% of their mean size", "signs": "agree"}, "of_which_zero_point_kJ_mol": -7.5, "reaction_entropy_at_298_K_J_mol_K": 7.3, "ωB97M-V_reaction_free_energy_at_1_bar_kJ_mol": {"100 °C": -150.1, "200 °C": -150.9, "300 °C": -151.7, "400 °C": -152.7}, "paths": [{"whole_spin": "triplet", "tries": 744, "path": "The lowest found. A lower one may exist.", "stages": [{"saddle_between": "the reactants' complex and the products' complex, by descents in DFT", "imaginary_mode_cm-1": "586i", "enthalpy_over_the_free_reactants_at_298_K_kJ_mol": {"ωB97M-V": 75.9, "PW6B95-D3(BJ)": 69.8, "PBE0-D3(BJ)": 68.5, "r²SCAN-D4": 34.0, "CCSD(T)": 89.4, "range": "55.4 kJ/mol, 82% of their mean size", "signs": "agree"}, "of_which_zero_point_kJ_mol": -3.8, "entropy_at_298_K_J_mol_K": -138.7, "parting": ["N–O 1.26 Å, order 1.13"], "forming": ["Rh–O 2.10 Å, order 0.42"], "other_bonds_between_the_two": ["Rh–N 3.30 Å, order 0.12", "Rh–N 2.32 Å, order 0.25"], "charge_on_the_first_reactants_atoms_e": 0.04, "spin_on_them": 1.56, "structure_Å": "Rh 0.00 0.00 0.00; Cl -1.22 1.68 -0.86; F -1.29 -3.00 -0.30; P -1.50 -1.48 -0.60; F -1.84 -1.58 -2.12; F -2.94 -1.32 -0.04; N 2.82 1.05 1.35; N 2.06 0.27 1.04; O 1.63 -0.92 0.96"}], "lowest_complexes_found": [{"what": "the products' complex", "enthalpy_over_the_free_reactants_at_298_K_kJ_mol": {"ωB97M-V": -185.0, "PW6B95-D3(BJ)": -177.1, "PBE0-D3(BJ)": -165.4, "r²SCAN-D4": -212.2, "range": "46.8 kJ/mol, 25% of their mean size", "signs": "agree"}, "entropy_at_298_K_J_mol_K": -131.2, "parting": ["N–O 2.83 Å, order 0.00"], "forming": ["Rh–O 1.76 Å, order 1.48"], "other_bonds_between_the_two": ["Rh–N 2.19 Å, order 0.26"], "charge_on_the_first_reactants_atoms_e": 0.14, "spin_on_them": 0.99}, {"what": "the reactants' complex", "enthalpy_over_the_free_reactants_at_298_K_kJ_mol": {"ωB97M-V": -25.1, "PW6B95-D3(BJ)": -23.4, "PBE0-D3(BJ)": -24.4, "r²SCAN-D4": -30.9, "range": "7.5 kJ/mol, 29% of their mean size", "signs": "agree"}, "entropy_at_298_K_J_mol_K": -119.3, "parting": ["N–O 1.17 Å, order 1.81"], "forming": ["Rh–O 4.35 Å, order 0.00"], "other_bonds_between_the_two": ["Rh–N 2.61 Å, order 0.12"], "charge_on_the_first_reactants_atoms_e": -0.06, "spin_on_them": 1.95}]}], "rates": {"°C": [100, 200, 300, 400], "log10_rate_constant_cm3_per_molecule_and_s": {"ωB97M-V": [-24.3, -22.0, -20.4, -19.3], "PW6B95-D3(BJ)": [-23.4, -21.3, -19.9, -18.9], "PBE0-D3(BJ)": [-23.2, -21.2, -19.8, -18.8], "r²SCAN-D4": [-18.4, -17.3, -16.6, -16.1], "CCSD(T)": [-26.2, -23.5, -21.7, -20.4], "range": [7.8, 6.2, 5.1, 4.3]}, "ωB97M-V_log10_chance_per_collision": [-14.8, -12.6, -11.1, -10.0], "ωB97M-V_limited_at_300_°C_by": "a saddle", "ωB97M-V_tunnelling_factor_at_the_highest_saddle": [1.3, 1.1, 1.1, 1.1]}, "doubts": ["N2O's saddles are easily missed. In 49 such reactions of carbonyls, half as many tries again raised three rates (6%) by two to six powers of ten, so a far faster path may exist.", "Some of these results are doubtful; see the notes after them."], "notes_on_the_results": {"doubts": ["CCSD(T) is unsure for RhOCl(PF3), whose T1 diagnostic is 0.048."]}, "run_times": ["search over shapes, conformers and spins, with the learned potential OrbMol-v2, 4 runs (2 to 7 atoms): 12 to 37 s each on 4 vCPUs (AMD EPYC, Intel Xeon).", "ωB97X-D3(BJ) relaxations and vibrations, and single points in four functionals, in PySCF, 2 runs (6 to 7 atoms): 1,642 to 3,703 s each on 16 vCPUs (AMD EPYC).", "ωB97X-D3(BJ) relaxations and vibrations, and single points in four functionals, in PySCF, 2 runs (2 to 3 atoms): 9 to 39 s each on 4 vCPUs (AMD EPYC).", "search for a reaction's path, with the learned potential OrbMol-v2, 3 runs (9 atoms): 406 to 604 s each on 16 vCPUs (AMD EPYC).", "ωB97X-D3(BJ) saddle search and vibrations, and single points in four functionals, in PySCF (9 atoms): 3,881 s on 16 vCPUs (AMD EPYC).", "ωB97X-D3(BJ) relaxation of a complex, its vibrations, and single points in four functionals, in PySCF, 2 runs (9 atoms): 974 to 1,443 s each on 16 vCPUs (AMD EPYC).", "CCSD(T) in a triple-zeta basis, and MP2 in that and a quadruple-zeta one, in PySCF (9 atoms): 16,227 s on 32 vCPUs (AMD EPYC).", "CCSD(T) in a triple-zeta basis, and MP2 in that and a quadruple-zeta one, in PySCF, 2 runs (6 to 7 atoms): 2,657 to 5,863 s each on 16 vCPUs (AMD EPYC).", "CCSD(T) in a triple-zeta basis, and MP2 in that and a quadruple-zeta one, in PySCF, 2 runs (2 to 3 atoms): 11 to 19 s each on 4 vCPUs (AMD EPYC)."]}